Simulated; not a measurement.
{"series": "Local modes of N_O–N_O in crystalline InGaZnO₄, with Ga and Zn ordered in rows, by charge", "what_changes": "the charge", "about": "These values are gathered from the members' own records, and the series may have further members that aren't given here. A pair of members is compared in the methods that have both. The methods disagree on it if two put it in opposite orders, each by more than any stated margin, and it's otherwise too close to tell if one is within that margin. Signs are counted likewise. A percentage is null where the mean size is within the margin. Agreement between methods doesn't show that they're right.", "quantities": [{"quantity": "the harmonic wavenumber of the highest local vibrational mode of the defect's light atoms and their neighbours, in cm⁻¹", "methods_and_checks": ["Plane-wave PAW DFT in VASP, by finite displacements, in cells of 64 to 224 sites. Each method relaxes the defect itself, on one fixed lattice. A mode counts as local only outside the host's phonon bands, so a defect with none may still vibrate faster than one whose mode lies in a gap between them. Another method's value is for the mode that is highest in r²SCAN, though it may not be that method's own highest. It's r²SCAN's value times their ratio, which may be from a smaller cell or fewer k-points. A small v is a vacancy. For modes of heavier atoms, r²SCAN passed a check against 45 measured lines in semiconductors, with none in an oxide. It found no mode for one. Its harmonic values of the rest were 2.0% off on average and 9% at worst, and its changes between defects in one host were 8% off, with the right sign in 269 of the 270 that were over 3%. HSE06 was about 2% off, and PBEsol and RPBE 3 to 4% too low."], "members": [{"member": "-1", "note": "In r²SCAN it lies 10% above the host's phonon bands. The light atom with the largest share is N (82%), which is nearest to Ga at 1.87 Å and Ga at 1.87 Å.", "r²SCAN": 767.0, "HSE06": 774.0}, {"member": "+1", "note": "In r²SCAN it lies 43% above the host's phonon bands. The light atom with the largest share is N (50%), which is nearest to N at 1.42 Å and Ga at 1.85 Å.", "r²SCAN": 997.0, "HSE06": 1091.0, "PBEsol": 1016.0, "RPBE": 1003.0}, {"member": "+2", "note": "In r²SCAN it lies 93% above the host's phonon bands. The light atom with the largest share is N (50%), which is nearest to N at 1.29 Å and Ga at 2.02 Å. Its spin is undecided.", "r²SCAN": 1348.0, "HSE06": 1441.0, "PBEsol": 1341.0, "RPBE": 1314.0}, {"member": "+3", "note": "In r²SCAN it lies 170% above the host's phonon bands. The light atom with the largest share is N (51%), which is nearest to N at 1.17 Å and In at 2.34 Å.", "r²SCAN": 1884.0, "HSE06": 2000.0, "PBEsol": 1839.0, "RPBE": 1807.0}], "agreement": {"margin": 10.0, "all methods": {"on_each_member's_sign": {"agree": 4, "disagree": 0}, "on_each_pair's_order": {"agree": 6, "disagree": 0}}, "HSE06 against r²SCAN": {"on_each_member's_sign": {"agree": 4, "disagree": 0}, "on_each_pair's_order": {"agree": 6, "disagree": 0}, "mean_difference": 77.5, "mean_absolute_difference_as_percent_of_the_mean_size": 6.2, "mean_absolute_difference_in_changes_between_members_as_percent_of_their_mean_size": 8.9}, "PBEsol against r²SCAN": {"on_each_member's_sign": {"agree": 3, "disagree": 0}, "on_each_pair's_order": {"agree": 3, "disagree": 0}, "mean_difference": -11.0, "mean_absolute_difference_as_percent_of_the_mean_size": 1.7, "mean_absolute_difference_in_changes_between_members_as_percent_of_their_mean_size": 7.2}, "RPBE against r²SCAN": {"on_each_member's_sign": {"agree": 3, "disagree": 0}, "on_each_pair's_order": {"agree": 3, "disagree": 0}, "mean_difference": -35.0, "mean_absolute_difference_as_percent_of_the_mean_size": 2.8, "mean_absolute_difference_in_changes_between_members_as_percent_of_their_mean_size": 9.4}}}]}